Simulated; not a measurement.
{"series": "Adsorption of compounds of Mo on Si(100)-(2×1), with one Cl on each dimer atom", "what_changes": "the ligands", "about": "These values are gathered from the members' own records, and the series may have further members that aren't given here. A pair of members is compared in the methods that have both. The methods disagree on it if two put it in opposite orders, each by more than any stated margin, and it's otherwise too close to tell if one is within that margin. Signs are counted likewise. A percentage is null where the mean size is within the margin. Agreement between methods doesn't show that they're right.", "quantities": [{"quantity": "adsorption energy, in eV", "methods_and_checks": ["Plane-wave PAW DFT, with one adsorbate in a periodic slab's cell. A learned potential proposed the poses, r²SCAN+rVV10 relaxed the best, and the other functionals took its lowest structure, which they relaxed again on metals and left as it was elsewhere, so another form may be lower in them. Each value is for the lowest structure found in which the adsorbate stays whole, counted from the clean slab and the free adsorbate, and is negative for binding. A member that reacted in every start, or in effect in its lowest structure, is missing. Reactions weren't searched for and no barrier was calculated, so a member with no remark on a lower product may be only metastable too. Members can also differ in their cell, as each one's coverage shows, and unlike surfaces in their slab's thickness and in how fully they're ended."], "members": [{"member": "MoO2Cl2", "note": "0.8 per nm²; no bond to the surface; the search also met a lower product of a reaction, at -0.51 eV in r²SCAN+rVV10; its class is unchecked against measurements", "r²SCAN+rVV10": -0.31, "rev-vdW-DF2": -0.26, "RPBE-D3": -0.3, "HSE06-D3": -0.41, "ωB97M-V": -0.34}, {"member": "MoOCl4", "note": "0.8 per nm²; no bond to the surface; its class is unchecked against measurements; its own record has a doubt", "r²SCAN+rVV10": -0.46, "rev-vdW-DF2": -0.4, "RPBE-D3": -0.39, "HSE06-D3": -0.57}, {"member": "MoCl5", "note": "0.8 per nm²; no bond to the surface; its class is unchecked against measurements", "r²SCAN+rVV10": -0.4, "rev-vdW-DF2": -0.35, "RPBE-D3": -0.38, "HSE06-D3": -0.52, "ωB97M-V": -0.45}, {"member": "Mo(CO)6", "note": "0.8 per nm²; no bond to the surface; its class is unchecked against measurements", "r²SCAN+rVV10": -0.33, "rev-vdW-DF2": -0.27, "RPBE-D3": -0.31, "HSE06-D3": -0.38, "ωB97M-V": -0.36}, {"member": "Mo(C6H6)2", "note": "0.8 per nm²; no bond to the surface; its class is unchecked against measurements; its own record has a doubt", "r²SCAN+rVV10": -0.93, "rev-vdW-DF2": -0.83, "RPBE-D3": -0.83, "HSE06-D3": -0.8}, {"member": "Mo(NMe2)4", "note": "0.8 per nm²; no bond to the surface; its class is unchecked against measurements; its own record has a doubt", "r²SCAN+rVV10": -1.09, "rev-vdW-DF2": -1.02, "RPBE-D3": -1.01, "HSE06-D3": -0.87}, {"member": "Mo(NtBu)2(NMe2)2", "note": "0.4 per nm²; no bond to the surface; its class is unchecked against measurements; its own record has a doubt", "r²SCAN+rVV10": -0.61, "rev-vdW-DF2": -0.53, "RPBE-D3": -0.54, "HSE06-D3": -0.66}], "agreement": {"margin": 0.05, "all methods": {"on_each_member's_sign": {"agree": 7, "disagree": 0}, "on_each_pair's_order": {"agree": 19, "disagree": 0, "too_close_to_tell": 2}}, "rev-vdW-DF2 against r²SCAN+rVV10": {"on_each_member's_sign": {"agree": 7, "disagree": 0}, "on_each_pair's_order": {"agree": 19, "disagree": 0, "too_close_to_tell": 2}, "mean_difference": 0.0671, "mean_absolute_difference_as_percent_of_the_mean_size": 11.4, "mean_absolute_difference_in_changes_between_members_as_percent_of_their_mean_size": 5.9}, "RPBE-D3 against r²SCAN+rVV10": {"on_each_member's_sign": {"agree": 7, "disagree": 0}, "on_each_pair's_order": {"agree": 19, "disagree": 0, "too_close_to_tell": 2}, "mean_difference": 0.0529, "mean_absolute_difference_as_percent_of_the_mean_size": 9.0, "mean_absolute_difference_in_changes_between_members_as_percent_of_their_mean_size": 11.7}, "HSE06-D3 against r²SCAN+rVV10": {"on_each_member's_sign": {"agree": 7, "disagree": 0}, "on_each_pair's_order": {"agree": 19, "disagree": 0, "too_close_to_tell": 2}, "mean_difference": -0.0114, "mean_absolute_difference_as_percent_of_the_mean_size": 18.9, "mean_absolute_difference_in_changes_between_members_as_percent_of_their_mean_size": 41.3}, "ωB97M-V against r²SCAN+rVV10": {"on_each_member's_sign": {"agree": 3, "disagree": 0}, "on_each_pair's_order": {"agree": 2, "disagree": 0, "too_close_to_tell": 1}, "mean_difference": -0.0367, "mean_absolute_difference_as_percent_of_the_mean_size": 10.6, "mean_absolute_difference_in_changes_between_members_as_percent_of_their_mean_size": 22.2}}}]}